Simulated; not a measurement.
{"property": "nucleation of a metal on a surface: a small cluster", "metal": "Ta", "atoms": 3, "substrate": "TiN(111), with a full layer of F in the places of the next N", "series": ["Ta clusters on TiN(111), with a full layer of F in the places of the next N, by the number of atoms", "Clusters of 3 atoms on TiN(111), with a full layer of F in the places of the next N, by the metal", "Clusters of 3 Ta atoms, by the substrate"], "slab": "The slab was cut from the bulk crystal, with 7 atomic layers, of which 4 are Ti. The lowest 3 are held at the bulk's places. A held layer of O covers its back. Its cell has 108 atoms. The full, ordered layer is an idealised ending.", "method": "Plane-wave PAW DFT, with a dipole correction, a 3×3 k-mesh and 0.15 eV of Gaussian smearing, from which the energies are extrapolated to none. r²SCAN+rVV10 (cutoff 570 eV) chose the structures. RPBE (510 eV) and PBEsol (510 eV) relaxed those again wherever they give a value, with no wider search. All are on r²SCAN+rVV10's lattice. In the DFT code each final energy had a search for lower electronic states with collinear spins, which doesn't try every magnetic order. There is no spin–orbit, zero-point or thermal term, and no vibrations were calculated. The free atom is in each method's lowest state, which needn't be the real atom's.", "search": "The learned potentials PET-MAD-S v1.6.0 and PET-OMat-S v1.0.0 (with D3) and a third one relaxed 594 random, grown and altered starts, some of them as deep as the lone adatom, and any that split or came within 4.3 Å of its periodic image was dropped. r²SCAN+rVV10 at 450 eV on a 2×2 k-mesh shifted off Γ began to relax 12 of their low structures, and went on with 6, of which 2 had the full settings. A potential also chose some of the relaxations' steps, but every structure here ends on DFT's own forces (at most 0.06 eV/Å, or 0.08 in the other relaxed methods). The lone adatom was relaxed from a structure that another search had found.", "definitions": "On the learned potentials most of this metal's clusters break bonds of this surface, so flat and heaped ones aren't compared. The energies are of the lowest structure that was met by relaxing clusters onto the surface, and include any reaction, so the binding against free atoms is only a lower bound. A positive binding is a gain.", "known_errors": "This method missed our own marks against measurements. In r²SCAN+rVV10, dimers' binding on metals had a median error of 47% (0.09 eV; always guessing the measured median gives 34%), too strong in 6 of 14, with the right sign in 10 of 11 changes over 0.1 eV. Lone atoms' binding, nearly all on metals, had a median error of 26% (0.53 eV; always guessing the measured median gives 15%), too strong in 21 of 26, with the right sign in 48 of 62 changes over 0.1 eV. Whether the flat cluster of six is the lower gave the observed wetting in 50 of 59 pairs, and wrongly said 'wets' in 9 and 'does not wet' in 0, while guessing that metals alone are wetted gets 50. No nitride, silica or passivated face was among these. A search of twice the effort from another seed, on 5 random pairs of this sort, ended over 0.1 eV lower for 3 of 10 structures and as much higher for 1 (by at most 0.6 eV, or 4% of that one's binding against free atoms).", "doubts": ["Some of these results are doubtful; see the notes after them."], "energies_eV": {"binding per atom, against lone adatoms": {"r²SCAN+rVV10": 1.7, "RPBE": 1.04, "PBEsol": 1.75}, "energy per atom over the bulk metal": {"r²SCAN+rVV10": 2.54, "RPBE": 2.04, "PBEsol": 2.5}, "binding per atom, against free atoms": {"r²SCAN+rVV10": 5.77, "RPBE": 5.44, "PBEsol": 6.43}}, "agreement_on_the_sign": {"binding per atom, against lone adatoms": "all 3 methods agree"}, "structures_in_r²SCAN+rVV10": {"surface_cell_ang": [[10.35, 0.0], [-5.17, 8.96]], "lowest": {"shape": "planar", "distances_between_neighbours_ang": [2.57, 2.61, 2.99], "each_atom's_nearest_in_the_slab_ang": ["F 1.88, F 2.10", "F 1.90", "F 1.88, F 2.05"], "heights_over_the_clean_slab's_highest_atom_but_H_ang": [1.15, 1.11, 1.22], "slab_bonds_parted": {"F–Ti": 12}, "largest_move_of_a_slab_atom_but_H_ang": 2.89, "bader_charge_e": 1.75, "atoms'_Hirshfeld_moments_muB": [0.0, 0.0, 0.0], "moment_of_the_cell_muB": 0.0, "work_function_eV": 5.0, "binding_within_the_cluster_lifted_off_and_frozen_eV": 7.98, "binding_of_that_frozen_cluster_to_the_slab_eV": 9.33, "distance_to_its_periodic_image_ang": 7.4, "atoms_from_its_middle_ang": ["Ta 1.43 -0.81 -0.01", "Ta -1.14 -0.82 -0.05", "Ta -0.29 1.64 0.06"], "nearest_slab_atoms_ang": ["F -1.77 2.48 0.84", "F 2.03 -2.22 1.08", "F -1.95 -1.55 1.50", "F 1.62 1.17 0.65", "Ti 2.52 -1.13 -2.45", "Ti -0.04 0.33 -2.39", "Ti -2.59 -1.13 -2.43", "Ti -0.04 3.22 -2.32", "Ti -0.01 -2.48 -2.20", "F -3.64 0.34 -1.16", "F 1.78 3.45 -1.14", "F 4.33 -1.17 -1.20", "F -3.54 -2.64 -1.17", "Ti -2.50 1.78 -2.27"]}}, "lone_adatom": {"binding_against_the_free_atom_eV": {"r²SCAN+rVV10": 4.07, "RPBE": 4.39, "PBEsol": 4.68}, "in_r²SCAN+rVV10": {"each_atom's_nearest_in_the_slab_ang": ["F 1.87, F 1.93, F 1.93"], "heights_over_the_clean_slab's_highest_atom_but_H_ang": [1.08], "slab_bonds_parted": {"F–Ti": 7}, "largest_move_of_a_slab_atom_but_H_ang": 2.24, "bader_charge_e": 1.34, "atoms'_Hirshfeld_moments_muB": [0.0], "moment_of_the_cell_muB": 0.0, "work_function_eV": 4.19}}, "free_atom's_unpaired_electrons": {"r²SCAN+rVV10": 3.0, "RPBE": 3.0, "PBEsol": 3.0}, "bulk_metal_cohesive_energy_eV": {"r²SCAN+rVV10": 8.3, "RPBE": 7.48, "PBEsol": 8.93}, "clean_slab_in_r²SCAN+rVV10": {"work_function_eV": 4.28}, "other_runs": "Those of the lone adatom, the clean slab and the other references are in this pair's record of two atoms, and each smaller cluster's in its own.", "notes_on_the_results": {"doubts": ["On the learned potentials, bonds of the slab parted under 89% of the clusters of four that were let down on it. Such structures are many, so a lower one may well have been missed, for the lone adatom too."]}, "run_times": ["relaxations with a learned potential, and not DFT, 2 runs (111 atoms): 19 s each on one shared H100.", "search for a cluster's structures on the learned potential PET-MAD-S v1.6.0 (111 atoms): 2,011 s on 8 vCPUs (AMD EPYC).", "search for a cluster's structures on the learned potential PET-OMat-S v1.0.0 (111 atoms): 1,322 s on 8 vCPUs (AMD EPYC).", "r²SCAN+rVV10 points of a first look at a cluster, in the DFT code, 5 runs (111 atoms): 117 to 198 s each on 8 vCPUs (AMD EPYC 9755, Intel Xeon).", "r²SCAN+rVV10 points of a first look at a cluster (first steps chosen on PET-MAD-S v1.6.0, corrected to them), in the DFT code, 2 runs (111 atoms): 156 to 211 s each on 8 vCPUs (AMD EPYC 9755).", "r²SCAN+rVV10 points of a first look at a cluster (first steps chosen on PET-OMat-S v1.0.0, corrected to them), in the DFT code (111 atoms): 158 s on 8 vCPUs (AMD EPYC).", "r²SCAN+rVV10 points that relax a cluster, with the search for lower states (first steps chosen on PET-MAD-S v1.6.0, corrected to them), in the DFT code (111 atoms): 862 s on 32 vCPUs (AMD EPYC 9755).", "r²SCAN+rVV10 points that relax a cluster, with the search for lower states, in the DFT code (111 atoms): 1,896 s on 32 vCPUs (AMD EPYC 9755).", "search for a cluster's structures at the lone adatom's depth, on the learned potential PET-MAD-S v1.6.0 (111 atoms): 205 s on 16 vCPUs (Intel Xeon).", "search for a cluster's structures at the lone adatom's depth, on the learned potential PET-OMat-S v1.0.0 (111 atoms): 187 s on 16 vCPUs (AMD EPYC).", "r²SCAN+rVV10 points of a first look at a cluster (first steps chosen on PET-MAD-S v1.6.0, corrected to them), in the DFT code, 2 runs (111 atoms): 21 to 36 s each on one H100.", "r²SCAN+rVV10 points of a first look at a cluster (first steps chosen on PET-OMat-S v1.0.0, corrected to them), in the DFT code, 2 runs (111 atoms): 18 to 20 s each on one H100.", "RPBE points that relax a cluster, with the search for lower states (first steps chosen on PET-MAD-S v1.6.0, corrected to them), in the DFT code (111 atoms): 242 s on 32 vCPUs (AMD EPYC).", "PBEsol points that relax a cluster, with the search for lower states (first steps chosen on PET-MAD-S v1.6.0, corrected to them), in the DFT code (111 atoms): 258 s on 32 vCPUs (AMD EPYC).", "r²SCAN+rVV10 single points of a cluster lifted off its slab, with the search for lower states, in the DFT code (3 atoms): 517 s on 8 vCPUs (AMD EPYC 9755)."]}